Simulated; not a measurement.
{"material": "R-3m Ba₃As₂O₈(01-12) on F-43m ZnSe(110)", "family": "junctions of semiconductors and insulators", "design": {"substrate": "ZnSe", "film": "Ba3As2O8", "fit": 1}, "method": "One abrupt interface between two stoichiometric slabs in vacuum, at 0 K, with the film strained to the substrate. Indices are on the axes of each space group's standard setting. Each crystal was relaxed beforehand in r²SCAN+rVV10 in VASP. The learned potential PET-MAD ranked its faces and endings, and with D3 chose the arrangement, and but for magnetic metals and some other magnets set the film's thinning and inner displacements and each slab's far face, which DFT holds as they are. r²SCAN+rVV10 in our DFT code (PAW, 480 eV, dipole correction) relaxed up to 6 Å on each side of the interface, and the same atoms of each slab alone, for up to three pairs of endings. The values are those of the pair with the highest work of separation less the cost of its two cuts, which is the potential's less what the bare slabs gain in DFT. Band edges are those of the unstrained bulk crystals in HSE06, plus any spin–orbit shift from r²SCAN in VASP, lined up by the atoms' potentials in each slab's middle, and followed to the interface along any field there.", "check_against_measurements": {"summary": "The valence offsets were compared with published measurements on 103 pairs, whatever face was measured, and the conduction offsets on 40, many of them derived from measured gaps. They were 0.91 and 0.93 eV off (root mean square). Half of the valence offsets were within 0.38 eV, but 19 missed by over 1 eV, and the worst by 3.9 eV. Sorted afterwards, those with a face that is said to be made neutral by a partly filled plane, or with a warning of a field, did no better than predicting no change, and those with a gap of over 6 eV were about 1.2 eV off. The work and the dipole are unchecked. About a fifth of the library was added after this comparison: most of its magnets, ordered alloys and semimetals, every crystal of over 24 atoms, and those with Pr, Nd or a noble gas.", "properties": {"valence offset": {"bar": "missed, with a mean error in a change of 0.92 eV, against a bar of 0.35 and 1.76 for predicting no change", "least_change_taken_as_resolved": "0.95 eV"}, "conduction offset": {"bar": "missed, with a mean error in a change of 0.70 eV, against a bar of 0.35 and 1.42 for predicting no change", "least_change_taken_as_resolved": "0.95 eV"}}}, "known_limit": "Our DFT code often warns that a k-mesh, which is shifted off Γ, lacks the crystal's symmetry. For 107 bulk crystals with that warning, the HSE06 gaps were within 0.1 eV of VASP's. Its effect on the slabs is untested.", "warnings": ["Nothing tests how far the two crystals would react in time, or whether this interface could be grown. Other faces, endings or oxygen contents can give very different values."], "substrate": {"formula": "ZnSe", "space_group": "F-43m", "lattice_lengths_A": [5.645, 5.645, 5.645], "face": "(110)", "cells_in_the_ending": 1, "outer_planes_before_relaxing": "ZnSe, ZnSe at 2.0 Å", "on_the_relaxed_bare_face": "each element's outermost atom lies at a depth of 0.0 Å for Se and 0.6 Å for Zn", "hse06_gap_eV": 2.34, "r2scan_rvv10_gap_without_spin_orbit_coupling_eV": 1.87, "spin_orbit_coupling_included": true, "bare_ionisation_energy_eV": 6.18, "bare_electron_affinity_eV": 3.84}, "film": {"formula": "Ba3As2O8", "space_group": "R-3m", "lattice_lengths_A": [5.752, 5.752, 21.204], "face": "(01-12)", "cells_in_the_ending": 1, "outer_planes_before_relaxing": "BaO, O at 0.5 Å, As at 1.2 Å, BaO₄ at 2.0 Å", "on_the_relaxed_bare_face": "each element's outermost atom lies at a depth of 0.0 Å for O, 0.5 Å for Ba and 1.2 Å for As", "note": "The lattice lengths are the unstrained crystal's, and the bare levels the strained film's.", "hse06_gap_eV": 6.27, "r2scan_rvv10_gap_without_spin_orbit_coupling_eV": 5.1, "spin_orbit_coupling_included": true, "bare_ionisation_energy_eV": 6.89, "bare_electron_affinity_eV": 0.62}, "fit": "1 cell of Ba₃As₂O₈(01-12) on 2 of ZnSe(110), with [2-1-10] along [001], in 45.1 Å² and 92 atoms; the film is strained by +2.2% and −1.9% in the plane and +0.0% along its normal", "values": {"valence_offset_eV": -2.85, "conduction_offset_eV": 1.08, "work_of_separation_J_per_m2": 0.84, "shortest_distance_across_A": 2.03, "interface_dipole_eV": -2.13, "alignment": "straddling (type I), with the lower conduction edge in ZnSe and the higher valence edge in ZnSe"}, "standard_errors": {}, "definitions": {"valence_offset_eV": "The film's valence edge less the substrate's.", "conduction_offset_eV": "The film's conduction edge less the substrate's.", "work_of_separation_J_per_m2": "The energy to part the interface into two relaxed slabs, with the film still strained.", "shortest_distance_across_A": "The shortest distance between an atom of the substrate and one of the film.", "interface_dipole_eV": "How far joining raises the film's levels against the substrate's, from where a common vacuum level puts them."}, "search": ["the learned potential PET-MAD, with D3's dispersion, relaxed 32 placings, and has a work of separation of 0.89 J/m² for this one", "ZnSe ends, before relaxing and in one cell of its face, in ZnSe, ZnSe at 2.0 Å", "Ba₃As₂O₈ ends, before relaxing and in one cell of its face, in BaO, O at 0.5 Å, As at 1.2 Å, BaO₄ at 2.0 Å"], "other_endings": [], "bonding": "shortest distance across 2.03 Å (O–Zn, the film's atom first); contacts within 1.17 times their covalent radii and 0.7 Å of both atoms' shortest: O–Zn 4.4 per nm² at 2.03–2.05 Å, Ba–Se 4.4 per nm² at 3.12–3.19 Å", "structure": {"cell_A": [[0.0, 5.645, 0.0], [-7.983, 0.0, 0.0], [0.0, 0.0, 51.2]], "symbols": "Zn Se Zn Se Zn Se Zn Se Zn Se Zn Se Zn Se Zn Se Zn Se Zn Se Zn Se Zn Se Zn Se Zn Se Zn Se Zn Se Zn Se Zn Se Zn Se Zn Se O Ba O As O O Ba O O As O Ba O O Ba O As O O Ba O O As O Ba O O Ba O As O O Ba O O As O Ba O O Ba O As O O Ba O O As O Ba O", "substrate_atoms": 40, "positions_from_the_learned_potential_A": [[-2.0, 3.24, 7.51], [-0.0, 4.36, 6.88], [-3.99, 5.63, 8.95], [-2.0, 1.41, 9.05], [-1.99, 2.83, 11.04], [-3.99, 4.25, 11.0], [-3.99, 0.0, 13.01], [-2.0, 1.41, 13.01], [-2.0, 2.82, 15.01], [-3.99, 4.23, 15.01], [-3.99, 0.0, 17.01], [-2.0, 1.41, 17.01], [-2.0, 2.82, 19.0], [-3.99, 4.23, 19.0], [-4.01, 5.64, 21.02], [-1.99, 1.37, 20.94], [-2.04, 2.87, 22.84], [-4.0, 4.26, 23.04], [-3.84, 0.01, 25.07], [-2.07, 1.65, 24.88], [-5.99, 3.24, 7.51], [-3.99, 4.36, 6.88], [-7.98, 5.63, 8.95], [-5.99, 1.41, 9.05], [-5.99, 2.83, 11.04], [-7.98, 4.25, 11.0], [0.0, 0.0, 13.01], [-5.99, 1.41, 13.01], [-5.99, 2.82, 15.01], [0.0, 4.23, 15.01], [0.0, 0.0, 17.01], [-5.99, 1.41, 17.01], [-5.99, 2.82, 19.0], [0.0, 4.23, 19.0], [-7.95, 5.63, 21.01], [-5.99, 1.43, 21.0], [-5.92, 2.75, 23.07], [-7.96, 4.18, 22.98], [-0.16, 0.16, 24.75], [-5.93, 1.29, 25.01], [-5.92, 2.51, 44.32], [-6.6, 5.33, 43.83], [-3.14, 2.52, 43.57], [-4.75, 2.51, 43.11], [-0.25, 3.94, 42.28], [-0.25, 1.07, 42.3], [-2.59, 5.32, 42.15], [-5.0, 1.11, 42.13], [-5.01, 3.9, 42.12], [-0.45, 2.5, 41.41], [-1.96, 2.5, 40.66], [-6.65, 5.33, 40.29], [-7.22, 2.49, 40.2], [-3.76, 5.34, 39.74], [-4.36, 2.51, 39.6], [-1.03, 5.31, 39.23], [-2.56, 5.32, 38.53], [-6.01, 1.05, 37.85], [-6.07, 3.97, 37.87], [-0.41, 2.5, 37.7], [-2.78, 3.95, 37.55], [-2.73, 1.04, 37.53], [-6.23, 5.33, 36.86], [-7.76, 5.28, 36.14], [-4.46, 2.5, 35.84], [-5.04, 5.36, 35.65], [-1.6, 2.47, 35.23], [-2.17, 5.32, 35.05], [-6.85, 2.56, 34.75], [-0.4, 2.5, 34.02], [-3.84, 3.88, 33.34], [-3.91, 1.14, 33.36], [-6.22, 5.32, 33.19], [-0.61, 1.13, 33.04], [-0.56, 3.86, 33.02], [-4.07, 2.5, 32.36], [-5.61, 2.54, 31.67], [-2.29, 5.32, 31.31], [-2.89, 2.48, 31.12], [-7.39, 5.35, 30.73], [-7.96, 2.51, 30.62], [-4.62, 5.34, 30.18], [-6.18, 5.35, 29.53], [-1.81, 1.03, 28.54], [-1.73, 3.96, 28.81], [-4.08, 2.54, 28.65], [-6.38, 3.92, 28.66], [-6.39, 1.14, 28.67], [-1.9, 5.22, 27.68], [-3.4, 4.97, 26.92], [-7.92, 2.53, 27.07], [-0.57, 5.08, 26.62]], "relaxed_positions_A": [[-2.0, 3.24, 7.51], [-0.0, 4.36, 6.88], [-3.99, 5.63, 8.95], [-2.0, 1.41, 9.05], [-1.99, 2.83, 11.04], [-3.99, 4.25, 11.0], [-3.99, 0.0, 13.01], [-2.0, 1.41, 13.01], [-2.0, 2.82, 15.01], [-3.99, 4.23, 15.01], [-3.99, 0.0, 17.01], [-2.0, 1.41, 17.01], [-2.0, 2.82, 19.0], [-3.99, 4.23, 19.0], [-4.02, 5.64, 21.02], [-2.0, 1.37, 20.95], [-2.04, 2.87, 22.85], [-4.01, 4.26, 23.04], [-3.84, -0.0, 25.08], [-2.08, 1.64, 24.89], [-5.99, 3.24, 7.51], [-3.99, 4.36, 6.88], [-7.98, 5.63, 8.95], [-5.99, 1.41, 9.05], [-5.99, 2.83, 11.04], [-7.98, 4.25, 11.0], [0.0, 0.0, 13.01], [-5.99, 1.41, 13.01], [-5.99, 2.82, 15.01], [0.0, 4.23, 15.01], [0.0, 0.0, 17.01], [-5.99, 1.41, 17.01], [-5.99, 2.82, 19.0], [0.0, 4.23, 19.0], [-7.95, 5.63, 21.0], [-5.99, 1.43, 21.0], [-5.93, 2.73, 23.08], [-7.96, 4.17, 22.98], [-0.16, 0.15, 24.75], [-5.93, 1.27, 25.02], [-5.92, 2.52, 44.31], [-6.6, 5.34, 43.81], [-3.14, 2.54, 43.55], [-4.74, 2.52, 43.1], [-0.24, 3.95, 42.27], [-0.25, 1.08, 42.28], [-2.58, 5.33, 42.13], [-4.99, 1.12, 42.12], [-5.01, 3.91, 42.11], [-0.44, 2.51, 41.39], [-1.96, 2.51, 40.64], [-6.65, 5.34, 40.27], [-7.22, 2.5, 40.18], [-3.75, 5.35, 39.73], [-4.35, 2.52, 39.59], [-1.03, 5.32, 39.21], [-2.56, 5.33, 38.52], [-6.0, 1.06, 37.83], [-6.07, 3.98, 37.85], [-0.4, 2.51, 37.68], [-2.77, 3.96, 37.54], [-2.72, 1.05, 37.51], [-6.23, 5.34, 36.85], [-7.76, 5.29, 36.13], [-4.45, 2.51, 35.83], [-5.03, 5.37, 35.64], [-1.59, 2.48, 35.22], [-2.17, 5.33, 35.03], [-6.85, 2.57, 34.74], [-0.39, 2.51, 34.01], [-3.84, 3.89, 33.33], [-3.9, 1.15, 33.35], [-6.22, 5.33, 33.17], [-0.61, 1.14, 33.03], [-0.56, 3.87, 33.0], [-4.06, 2.51, 32.34], [-5.61, 2.55, 31.68], [-2.28, 5.33, 31.28], [-2.89, 2.49, 31.11], [-7.41, 5.35, 30.73], [-7.96, 2.53, 30.6], [-4.64, 5.35, 30.21], [-6.19, 5.36, 29.53], [-1.8, 1.04, 28.55], [-1.72, 3.97, 28.82], [-4.08, 2.55, 28.63], [-6.38, 3.93, 28.66], [-6.4, 1.15, 28.68], [-1.89, 5.23, 27.69], [-3.4, 4.98, 26.94], [-7.91, 2.55, 27.07], [-0.57, 5.09, 26.63]], "largest_force_eV_per_A": 0.061}, "run_times": ["structure search with the learned potential PET-MAD and D3 (92 atoms): 148 s on 16 vCPUs (AMD EPYC).", "r²SCAN+rVV10 potentials and edges of a bulk crystal in our DFT code, 2 runs (2 to 13 atoms): 5 to 8 s each on 16 vCPUs (AMD EPYC, Intel Xeon).", "HSE06 band edges of a bulk crystal in our DFT code, 2 runs (2 to 13 atoms): 6 to 15 s each on 16 vCPUs (AMD EPYC).", "r²SCAN+rVV10 relaxation of a slab in our DFT code, 3 runs (40 to 92 atoms): 27 to 377 s each on 16 vCPUs (AMD EPYC, Intel Xeon).", "r²SCAN+rVV10 single point of a slab in our DFT code, 3 runs (40 to 92 atoms): 39 to 148 s each on 16 vCPUs (AMD EPYC)."]}